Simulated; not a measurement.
{"formula": "AgSO4", "space_group": "Pnma", "property": "band gap", "method": {"name": "HSE06, without phonons or spin–orbit coupling", "program": "dft", "known_error": "We have no test on such magnets, and in our tests on 44 magnetic insulators of 3d metals HSE06 missed the measured gap by 0.7 eV on average."}, "notes": ["Coordinates of k are in the reciprocal axes of the conventional cell.", "The remaining notes are on the crystal's structure and ground state.", "r²SCAN can choose the wrong magnetic order, or give one to a crystal that really has none."], "structure": {"cell": {"a": 8.721, "b": 7.282, "c": 5.097}, "sites": [["Ag", "4a", 0, 0, 0], ["S", "4c", 0.189, 0.25, 0.461], ["O", "4c", 0.142, 0.25, 0.7343], ["O", "4c", 0.3654, 0.25, 0.4435], ["O", "8d", 0.1411, 0.0796, 0.3286]], "relaxed_in": "r²SCAN", "starting_structure": "a guess, made by putting other elements into another crystal's structure, and relaxing or resizing it with learned potentials"}, "values": {"band_gap_eV": 1.78, "gap_type": "indirect", "valence_top_at": "zone-boundary point k = (0, 0, 0.5)", "conduction_bottom_at": "zone-boundary point k = (0, 0.5, 0)", "least_direct_gap_eV": 1.81, "least_direct_gap_at": "zone-boundary point k = (0, 0.5, 0)", "sizes_of_the_largest_moments_within_atomic_spheres_μB": {"Ag": 0.56}}, "ground_state": {"method": "r²SCAN", "program": "dft", "energy_above_hull_meV_per_atom": 0, "band_gap_eV": 0.43, "magnetic_order": "antiferromagnetic"}, "run_times": {"this_property": ["HSE06 single point with band energies (24 atoms, 24 k-points, bands at 5 k-points, spin-polarised): 52 s on 16 vCPUs (AMD EPYC)."]}}